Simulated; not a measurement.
{"film": "amorphous Ga–Zn oxide (Ga:Zn = 1:2)", "defect": "a doubly ionised oxygen vacancy", "series": "Oxygen vacancies in whole cells of amorphous In–Ga–Zn oxides, from film to film", "method": "Plane-wave PAW DFT in our DFT code, at the one k-point (¼, ¼, ¼) and at the film's own fixed lattice. r²SCAN found the structures, with the middle of a smooth cutoff at 330 eV in the searches and then at 540 eV. HSE06, DD-PBE0 and HISS are single points at those structures, at 510 eV. DD-PBE0 has 1/ε∞ = 0.302 of exact exchange, by the film's calculated ε∞, and HISS is a double range-separated hybrid. An even number of electrons was relaxed without spin, and then tested for a lower magnetic state in r²SCAN, but not in the hybrids. \"HSE06, relaxed\" has each structure converged again in HSE06. The search alone was at the k-point (½, ½, ½). A site is named by the metals about its O in the perfect film. A vacancy's site is the O's place that is left over when all O are matched to those by the least movement. The vacancy was relaxed at every O, and again with each near O halfway into it. Further starts came from a learned potential, which relaxed nine hard shakes at every O, and annealed the 16 lowest sites for 16 ps at up to 900 K. The neutral vacancy was relaxed at every O and about the lowest ionised forms, with metals drawn together, but had no anneal of its own, which may raise the level. A neutral form counts only if it keeps its electrons, though one that gives them to the conduction band may lie lower. A minimum or a hop wasn't kept if its atoms that move over 0.5 Å (16 or more, for a neutral form) form a chain across the cell, and so join their own images. A glass can relax for good when it's disturbed. So at low or limiting minima the defect was undone and the film relaxed, and any gain of over 0.05 eV was added back there, and at each minimum that is nearer to that film than to the first. That test can miss a gain, so a low site may still owe some of its depth to one. It can also find a gain that a form hadn't taken, which puts that form too high. A vacancy's O was put back in its own place and in other holes, 24 of them for the lowest sites. Hops between those minima were then tried in rounds, the likeliest to carry the flow first, by nudged elastic bands, and each saddle was converged and relaxed down both sides. It gets the lesser of their gains, and lies no lower than either. A converged elastic band also joins its own ends, at its top, and a low one that failed to was run longer, with twice the images. A band can step over a narrow saddle or a gain, or pass through a minimum or a hop that spans the cell, and so may join its ends too low. A minimum's chain across the cell was counted from the first film. But once the search had ended, up to two refused minima of charge +2 were tested further, if they lay over 0.05 eV under the lowest and had no chain as counted from a film that had relaxed for good. Each was kept if it stayed that low after more tests for a gain, and also after allowing for its change against plain vacancies in a cell four times as large. A gain that those tests found was also added back at any kept minimum that is nearer to its film than to every earlier one. The long-range barrier is the top of the lowest way that was found from a site to its own periodic image, over the cell's lowest site, without the zero-point energy. The diffusivity D is that of one defect in equilibrium on the whole periodic network, as the mean of three axes. The search aims at the lowest way in any direction, so D is often that of one channel, which repeats from cell to cell. Rates are from harmonic transition-state theory with quantum modes and no thermal expansion, times Skodje and Truhlar's tunnelling factor for a parabolic barrier. A prefactor is one saddle's rate divided by exp(−barrier/kT), so it includes the zero-point energy, which the barrier leaves out. Every method's rate has r²SCAN's prefactor, in which any other mode within 15 cm⁻¹ of zero counts as 15. The modes are the whole cell's, at the search's settings. A site's share of the time includes its vibrations' free energy, and a rate from the lowest site counts only for that site's share. Only the sites and saddles that matter most were converged at 540 eV, and have their own hybrids and modes. The rest keep the search's energies, moved as those moved on average, though a hybrid can reorder them by a few tenths of an eV. A linear fit of ours, of the hybrids' energies to interatomic distances, then picked any further minima of charge +2 that a hybrid might put under the lowest, and up to three of those were converged too. One was passed over if it lay in another relaxed film, or if its own or a neighbour's undoing showed a gain in r²SCAN, or by that fit one of over half its depth in a hybrid. No value is the fit's. It also picked saddles to converge, where their assumed heights made a hybrid's way across seem too low or too high. A step's free energy is never taken as lower than that of either end. Where unconverged minima more than halved D in that way, the weightiest were converged too. A missed hop would make D too low, and a missed deeper site too high. A real film also has rarer and deeper sites than one cell, and other defects that trap, so fewer defects should move more slowly there. A formation energy has the Fermi level at the same method's conduction edge, with the atoms at rest, counts O from ½O₂ and H from ½H₂, and has Kumagai and Oba's correction for a charge's images, as the mean over the cell's converged structures at that charge. The level is the Fermi level at which the lowest forms that were found at the two charges tie, wherever they lie in the cell. It's counted from that edge, so one in the gap is negative. D is the vacancy's, as the net flow of O that it carries, and not a tracer's. D at the edge is for the Fermi level at the conduction edge, if the ionised vacancy freely becomes the cell's lowest neutral one, which is assumed not to move. That one's hops would raise it, and a lower neutral form would lower it. It leaves out the charge +1, and the change in vibrations between those two. In, Ga and Zn count as bonded to O within 2.65, 2.35 and 2.5 Å, and to H within 2.45, 2.2 and 2.25. A bond to O is broken or made if it passes that by 0.15 Å on both sides.", "film's_making": "The film is modelled by 7 cubic, periodic and stoichiometric cells of 156 atoms, with no surface and no hydrogen of their own. A learned potential cooled each from a melt, at 30 K/ps from 1,900 to 700 K, at no pressure. Most compositions were cooled more slowly, but those like this one then tend to crystallise. 1 more of this film's cells was dropped for beginning to crystallise. r²SCAN relaxed the cells to zero pressure, though a cube keeps a shear stress of about 1 GPa, and aged them: it put a vacancy (neutral, and +2) or a proton at each O, or a hydride beside each metal atom, relaxed, undid that and relaxed again, and kept any form that was over 0.04 eV lower with no O–O or metal–metal bond. A wider search can still find lower ones. A sputtered or ALD film isn't made so, and its structure may differ.", "known_errors": "An ionised vacancy's change fills much of so small a cell, so one cell's figures are rough. In six cells of different compositions, r²SCAN's search went on with more starts at every O, about 65% more hops and a longer anneal at 1,000 K. That found a lower way across in three, by 0.10 to 0.32 eV, and moved the barrier by 0.13 eV (root mean square; 9%) and D at 300 °C by 0.9 of a decade. In 12 cells the lowest site and the two weightiest saddles were converged again in a cell eight times as large, in r²SCAN at the lower cutoff and with no new search. The heights of 19 saddles moved by 0.27 eV (root mean square; 19% of the mean barrier), and by up to 0.8, while 5 didn't converge. None of those cells was of lowered density. A minimum that is nearer to several relaxed films than to the first takes the greatest of their gains, which may be too much. At the search's own sites every method takes r²SCAN's gain, which the lowest has in about a third of the cells. Some of a site's depth in a hybrid may be a gain of the film's that r²SCAN lacks. The remaining tests were of single hops in such films. At the full cutoff and with opposite finite differences, 12 hops' r²SCAN prefactors moved by 0.08 of a decade (root mean square; 20%), but the harmonic approximation itself wasn't tested. At the same structures, 31 r²SCAN barriers differed in VASP by 0.05 eV (root mean square; 6%). Against the RPA at the same structures, 36 barriers of defects with H were on average 12% lower in r²SCAN, and 7 to 8% in HSE06 and DD-PBE0, while HISS's scattered by 12%. For 24 of bare vacancies, the root mean square difference was 5% in HSE06 and DD-PBE0, 10% in r²SCAN and 14% in HISS.", "lab_check": "We found no measured barrier or rate that is known to be this defect's, so these values are unchecked. Models of films' anneals and transistors' drift that were built on like calculations have missed their tests against measurements.", "cell": {"name": "cell 1", "atoms": "Ga24 Zn48 O84", "side_Å": 12.56, "film's_density_g/cm³": 5.14, "defects_per_cm³": "5e+20"}, "search": "646 relaxations and 630 tried hops gave 586 minima and 358 saddles that were kept. Of those, 8 sites and 9 tops were converged at 540 eV and kept, which in r²SCAN at 300 °C have 83% of the defect's time and 94% of the resistance. The main ones are given.", "lowest_sites": [{"site": "O 133 (GaZn2)", "film's_change": {"furthest_move": "Zn by 1.75 Å", "move_over_0.5_Å": "5 Zn, 2 Ga and 5 O", "bonds_broken": "1 Ga–O and 4 Zn–O", "bonds_made": "2 Ga–O and 4 Zn–O"}, "over_the_lowest_eV": {"r²SCAN": 0.0, "HSE06": 0.0, "DD-PBE0": 0.0, "HISS": 0.0, "HSE06, relaxed": 0.0}, "share_of_the_defect's_time_in_r²SCAN": {"100 °C": "39%", "400 °C": "23%"}}, {"site": "O 96 (GaZn2)", "film's_change": {"furthest_move": "O by 1.50 Å", "move_over_0.5_Å": "5 O, 1 Ga and 1 Zn", "bonds_broken": "2 Ga–O and 5 Zn–O", "bonds_made": "2 Ga–O and 3 Zn–O"}, "over_the_lowest_eV": {"r²SCAN": 0.05, "HSE06": 0.04, "DD-PBE0": 0.04, "HISS": 0.14, "HSE06, relaxed": 0.04}, "share_of_the_defect's_time_in_r²SCAN": {"100 °C": "17%", "400 °C": "16%"}}, {"site": "O 93 (Ga2Zn2)", "film's_change": {"furthest_move": "Zn by 1.52 Å", "move_over_0.5_Å": "8 Zn, 2 Ga and 8 O", "bonds_broken": "1 Ga–O and 7 Zn–O", "bonds_made": "3 Ga–O and 8 Zn–O"}, "over_the_lowest_eV": {"r²SCAN": 0.09, "HSE06": 0.02, "DD-PBE0": 0.0, "HISS": 0.09, "HSE06, relaxed": 0.02}, "share_of_the_defect's_time_in_r²SCAN": {"100 °C": "0%", "400 °C": "0%"}}], "lowest_way_across_in_r²SCAN": {"steps": 13, "sites": "O 123 (GaZn3), O 93 (Ga2Zn2), O 96 (GaZn2), O 134 (Zn4), O 123 (GaZn3)"}, "limiting_steps": [{"step": "O moves into the vacancy", "top": "a saddle", "sites": ["GaZn2", "Zn4"], "O_moves_Å": 1.86, "film's_change": {"furthest_move": "O by 1.86 Å", "move_over_0.5_Å": "3 O", "bonds_broken": "2 Ga–O and 3 Zn–O", "bonds_made": "1 Zn–O"}, "moving_O's_metals": "Ga at 1.81 Å (4 O), Zn at 1.88 Å (5 O), Zn at 2.20 Å (4 O)", "atoms_within_3.5_Å_of_the_moving_O_xyz": "O 0.00 0.00 0.00; Ga 1.73 -0.41 -0.32; Zn -1.58 0.39 0.95; Zn -0.41 -2.16 0.12; O 1.59 0.30 -2.04; Zn 0.67 2.06 -1.51; O 1.47 -2.22 -0.49; O -2.24 -1.54 0.03; O 1.47 1.35 2.24; Zn 0.35 -0.90 -2.90; O -1.02 0.01 2.92; Ga -2.67 -0.67 -1.56; O -1.64 2.33 1.49; O 3.17 0.29 0.47; O -3.02 0.93 -0.61; Ga 0.85 -0.07 3.25; O -1.50 -0.90 -2.95", "imaginary_wavenumber_cm⁻¹": 132, "over_the_lowest_site_eV": {"r²SCAN": 1.31, "HSE06": 1.31, "DD-PBE0": 1.3, "HISS": 1.41, "HSE06, relaxed": 1.32}, "prefactor_from_r²SCAN's_lowest_site_THz": {"100 °C": 11.0, "200 °C": 10.0, "300 °C": 9.8, "400 °C": 9.5}, "share_of_the_network's_resistance_in_r²SCAN": {"100 °C": "41%", "400 °C": "56%"}}, {"step": "O moves into the vacancy", "top": "a saddle", "sites": ["Zn4", "GaZn3"], "O_moves_Å": 2.38, "film's_change": {"furthest_move": "O by 2.38 Å", "move_over_0.5_Å": "6 O and 7 Zn", "bonds_broken": "1 Ga–O and 5 Zn–O", "bonds_made": "1 Ga–O and 6 Zn–O"}, "moving_O's_metals": "Zn at 1.88 Å (4 O), Zn at 1.93 Å (4 O), Zn at 1.95 Å (3 O)", "atoms_within_3.5_Å_of_the_moving_O_xyz": "O 0.00 0.00 0.00; Zn 0.02 -0.10 -1.88; Zn 0.56 1.41 1.19; Zn -1.44 -0.82 1.03; Ga 1.89 -1.11 1.29; O 0.90 -0.03 2.44; O -0.56 -2.51 1.40; O 0.00 -2.43 -1.76; O -0.96 2.54 1.55; O 1.65 0.23 -2.81; O 2.39 -2.29 -0.09; O -1.49 0.10 -3.09", "imaginary_wavenumber_cm⁻¹": 77, "over_the_lowest_site_eV": {"r²SCAN": 1.44, "HSE06": 1.54, "DD-PBE0": 1.61, "HISS": 1.71, "HSE06, relaxed": 1.55}, "prefactor_from_r²SCAN's_lowest_site_THz": {"100 °C": 310.0, "200 °C": 260.0, "300 °C": 240.0, "400 °C": 230.0}, "share_of_the_network's_resistance_in_r²SCAN": {"100 °C": "17%", "400 °C": "4%"}, "sets_the_barrier_in": ["HISS"]}, {"step": "the film rearranges about the defect", "top": "a saddle", "sites": ["GaZn3"], "O_moves_Å": 0.85, "film's_change": {"furthest_move": "Zn by 1.35 Å", "move_over_0.5_Å": "3 Zn and 2 O", "bonds_broken": "3 Zn–O", "bonds_made": "3 Zn–O"}, "moving_O's_metals": "Zn at 1.89 Å (4 O), Zn at 1.91 Å (3 O), Zn at 2.04 Å (4 O)", "atoms_within_3.5_Å_of_the_moving_O_xyz": "O 0.00 0.00 0.00; Zn 0.75 -0.50 -1.66; Zn -0.54 -1.40 1.19; Zn -1.32 1.47 0.50; Zn 1.72 1.07 1.61; O 0.11 2.04 1.76; O 1.64 -0.70 2.28; O -2.50 1.47 -1.12; O -0.65 -0.51 -3.05; O -2.42 -1.33 1.70; Zn -2.33 0.05 -2.41; O 0.89 -2.96 -1.53; O 0.33 -3.10 1.55", "imaginary_wavenumber_cm⁻¹": 67, "over_the_lowest_site_eV": {"r²SCAN": 1.42, "HSE06": 1.51, "DD-PBE0": 1.57, "HISS": 1.7, "HSE06, relaxed": 1.51}, "prefactor_from_r²SCAN's_lowest_site_THz": {"100 °C": 310.0, "200 °C": 250.0, "300 °C": 220.0, "400 °C": 200.0}, "share_of_the_network's_resistance_in_r²SCAN": {"100 °C": "16%", "400 °C": "4%"}, "sets_the_barrier_in": ["r²SCAN"]}, {"step": "O moves into the vacancy", "top": "a saddle", "sites": ["Zn4", "GaZn3"], "O_moves_Å": 2.09, "film's_change": {"furthest_move": "O by 2.09 Å", "move_over_0.5_Å": "1 O and 2 Zn", "bonds_broken": "1 Ga–O and 1 Zn–O", "bonds_made": "3 Zn–O"}, "moving_O's_metals": "Zn at 1.87 Å (4 O), Zn at 1.95 Å (3 O), Zn at 1.97 Å (4 O)", "atoms_within_3.5_Å_of_the_moving_O_xyz": "O 0.00 0.00 0.00; Zn 0.04 -0.28 -1.85; Zn -1.30 -0.89 1.14; Zn 0.77 1.30 1.26; O 0.82 -0.27 2.41; Ga 1.93 -1.37 1.36; O -0.87 2.33 1.55; O -0.45 -2.65 1.42; O 0.01 -2.60 -1.72; O 1.65 -0.03 -2.83; O -1.47 -0.16 -3.09; Zn -2.47 2.41 0.46; O 2.37 -2.55 -0.04", "imaginary_wavenumber_cm⁻¹": 71, "over_the_lowest_site_eV": {"r²SCAN": 1.41, "HSE06": 1.52, "DD-PBE0": 1.58, "HISS": 1.72, "HSE06, relaxed": 1.53}, "prefactor_from_r²SCAN's_lowest_site_THz": {"100 °C": 84.0, "200 °C": 65.0, "300 °C": 56.0, "400 °C": 51.0}, "share_of_the_network's_resistance_in_r²SCAN": {"100 °C": "11%", "400 °C": "1%"}, "sets_the_barrier_in": ["HSE06", "DD-PBE0", "HSE06, relaxed"]}], "long-range_barrier_eV": {"r²SCAN": 1.42, "HSE06": 1.52, "DD-PBE0": 1.58, "HISS": 1.71, "HSE06, relaxed": 1.53}, "its_range_across_methods": {"eV": 0.3, "percent_of_their_mean": 19}, "that_barrier_plus_the_lowest_site's_formation_energy_eV": {"r²SCAN": 4.1, "HSE06": 4.49, "DD-PBE0": 5.57, "HISS": 5.48, "HSE06, relaxed": 4.52}, "plainly_relaxed_vacancies_over_the_lowest_site_in_r²SCAN_eV": {"least": 0.09, "median": 1.58}, "level_(+2/0)_between_the_lowest_forms,_from_the_conduction_edge_eV": {"r²SCAN": 0.08, "HSE06": -0.12, "DD-PBE0": -0.58, "HISS": -0.33, "HSE06, relaxed": -0.13}, "diffusivity": {"100 °C": {"log10_of_D_in_cm²/s": {"r²SCAN": -19.7, "DD-PBE0": -21.6, "HISS": -23.1, "HSE06, relaxed": -21.0}, "range_in_decades": 3.3, "log10_of_D_at_the_edge": {"r²SCAN": -19.7, "HSE06": -23.7, "DD-PBE0": -35.9, "HISS": -31.9, "HSE06, relaxed": -24.2}}, "200 °C": {"log10_of_D_in_cm²/s": {"r²SCAN": -16.0, "HSE06": -16.7, "DD-PBE0": -17.3, "HISS": -18.3, "HSE06, relaxed": -16.8}, "range_in_decades": 2.3, "log10_of_D_at_the_edge": {"r²SCAN": -16.0, "HSE06": -18.8, "DD-PBE0": -28.1, "HISS": -25.2, "HSE06, relaxed": -19.2}}, "300 °C": {"log10_of_D_in_cm²/s": {"HSE06": -14.1, "DD-PBE0": -14.4, "HISS": -15.2, "HSE06, relaxed": -14.1}, "range_in_decades": 1.7}, "400 °C": {"log10_of_D_in_cm²/s": {"r²SCAN": -11.9, "HSE06": -12.2, "DD-PBE0": -12.5, "HISS": -13.1, "HSE06, relaxed": -12.3}, "range_in_decades": 1.2, "log10_of_D_at_the_edge": {"r²SCAN": -11.9, "HSE06": -13.4, "DD-PBE0": -19.5, "HISS": -17.8, "HSE06, relaxed": -13.7}}}, "Arrhenius_fit_of_D": {"activation_energy_eV": {"r²SCAN": 1.3, "HSE06": 1.44, "DD-PBE0": 1.52, "HISS": 1.65, "HSE06, relaxed": 1.45}, "log10_of_D0_in_cm²/s": {"r²SCAN": -2.1, "HSE06": -1.4, "DD-PBE0": -1.1, "HISS": -0.7, "HSE06, relaxed": -1.4}}, "notes": ["The defect was undone at 31 minima of charge +2, and the film gained under 0.05 eV at each.", "At 2 of the converged sites and tops the run in relaxed HSE06 failed or moved away, so the HSE06 single point stands in, plus the others' mean change on relaxing."], "run_times": ["rough r²SCAN relaxations of a search, in our DFT code, 130 runs (156 atoms): 7 to 37 s each on one H200.", "rough r²SCAN searches for saddles, from guesses or nudged elastic bands, with their descents, in our DFT code, 207 runs (155 atoms): 21 to 136 s each on one H200.", "rough r²SCAN searches for saddles, from guesses or nudged elastic bands, with their descents, in our DFT code, 3 runs (155 atoms): 46 to 103 s each on one H100.", "rough r²SCAN relaxations of a search, in our DFT code, 2 runs (156 atoms): 18 s each on one H100.", "r²SCAN relaxation and single point, in our DFT code, 10 runs (155 atoms): 10 to 24 s each on one H200.", "single points in HSE06, DD-PBE0, HISS, with the search for lower states, in our DFT code, 17 runs (155 atoms): 32 to 44 s each on one H200.", "HSE06 relaxation and single point, in our DFT code, 10 runs (155 atoms): 17 to 21 s each on one H200.", "the whole cell's rough r²SCAN force constants, by finite differences, in our DFT code, 15 runs (155 atoms): 93 to 107 s each on one H200.", "r²SCAN saddle search and single point, in our DFT code, 7 runs (155 atoms): 11 to 16 s each on one H200.", "HSE06 saddle search and single point, in our DFT code, 7 runs (155 atoms): 19 to 30 s each on one H200.", "the molecule O₂ in each method, in our DFT code (2 atoms): 43 s on one H200."]}